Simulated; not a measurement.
{"property": "how strain changes a point defect's energies", "host": "bixbyite In2O3", "formula": "In2O3", "defect": "Si on a site of In paired with a vacancy of O", "symbol": "Si_In–v_O", "method": "Plane-wave PAW DFT, in a supercell of 160 sites with one k-point away from Γ, Gaussian smearing of 0.01 eV and no symmetry, at 0 K and without vibrations, dispersion or spin–orbit coupling. Each charge starts from its own lowest site, structure and spin, which a search of many sites, rebonded shapes and random moves had found in r²SCAN and HSE06, without strain and with an older build. HSE06 relaxed the atoms to 0.005 eV/Å without strain, and to 0.01 at each strain of the series. DD-r²SCAN and r²SCAN each moved the atoms again, without strain. Each method has its own lattice and elastic constants, and its cutoff's middle is 510 eV in HSE06, 570 eV in DD-r²SCAN and 570 eV in r²SCAN. DD-r²SCAN is a dielectric-dependent global hybrid on r²SCAN, whose 23.2% of exact exchange is the inverse of r²SCAN's optical permittivity. Each relaxed cell was searched for lower electronic states. A strained one starts from the unstrained structure and magnetic order, so another form may come lower under strain. Dipoles come from the stress less the perfect supercell's, averaged over the defect's own symmetry. Charged formation energies have Kumagai and Oba's correction, with r²SCAN's static permittivity and its slope in the strain. Their dipoles take the band edge's own slope, in place of the program's estimated offset.", "known_error": "Against measurements, and as a share of their mean size, HSE06 missed the volumes of 12 dopants in Si, Ge, GaAs and diamond by 20% on average, the pressure shifts of 16 levels in Si, Ge, GaAs and InP by 19%, and the traceless dipoles of 6 defects in Si and diamond by 26%, with every clear sign right. Most of those levels' shifts are largely the band's own. No other host was checked, and so no oxide or nitride.", "definitions": "Strain and stress are positive in tension. The conventional cell's a lies along x and its b in the plane of x and y, and tensors are listed as xx, yy, zz, yz, xz and xy. The elastic dipole is minus the formation energy's slope in the strain, with the atoms' chemical potentials fixed. The relaxation volume is that energy's slope in the pressure, where 1 Å³ is 6.24 meV/GPa. It's the crystal's change of volume at a fixed number of sites. An atom's listed neighbours are only its nearest, and may leave out bonds that are over about a tenth longer. So these volumes and the series leave out the new site that a vacancy's atom may take elsewhere, which its formation volume and enthalpy would include. A charged defect's values depend on where its electrons go, and have the Fermi level tied to the valence band's top unless they name the conduction band. Where a strain splits either edge, dipoles and slopes take its mean, while the series takes the highest valence state and the lowest conduction one. Under biaxial strain the crystal is a film on the named plane with a free face, and under uniaxial stress a bar along the named direction with free sides, both by linear elasticity. Slopes are for the printed orientation under each equivalent plane or direction. The series takes at each sign the one that lowers the energy most, as if the defect could turn. The values hold only for the printed form and its copies under the host's symmetry. Any form on an unlike site or along an unlike bond wasn't strained, though it can lie close in energy and have slopes of the other sign.", "notes": ["In HSE06 the correction for the charge's images gives +3 Å³ of the relaxation volume of the charge +3, which is less sure for that."], "host_crystal": {"space_group": "Ia-3", "a_b_c_Å": {"HSE06": [10.139, 10.139, 10.139], "DD-r²SCAN": [10.079, 10.079, 10.079], "r²SCAN": [10.157, 10.157, 10.157]}, "volume_per_atom_Å3": {"HSE06": 13.03, "DD-r²SCAN": 12.8, "r²SCAN": 13.1}, "bulk_modulus_GPa": {"HSE06": 171, "DD-r²SCAN": 186, "r²SCAN": 169}, "elastic_constants_in_HSE06_GPa": {"C11": 260, "C12": 127, "C44": 67}, "band_gap_eV": {"HSE06": 2.64, "DD-r²SCAN": 3.67, "r²SCAN": 1.67}, "gap_under_pressure_meV_per_GPa": {"HSE06": 37.1, "DD-r²SCAN": 35.6, "r²SCAN": 33.7}, "dipole_to_add_per_unit_charge_for_the_conduction_band_in_HSE06_eV": [6.3, 6.3, 6.3, 0.0, 0.0, 0.0]}, "states": [{"charge": 3, "net_spin_μB": 0, "structure_in_HSE06": {"point_group_within_0.1_Å": "1", "in_words": "One Si has 4 O at 1.65 to 1.69 Å, and lies 0.32 Å from a site of In, which in the perfect crystal has 6 neighbours at a mean 2.19 Å. A site of O, which in the perfect crystal has 4 neighbours at a mean 2.18 Å, is empty, with 2 In at 2.20 to 2.30 Å, 1 Si at 2.30 Å and 1 In at 2.46 Å from its middle. The host's other largest moves are O by 0.93 Å, O by 0.59 Å and O by 0.39 Å.", "nearest_atoms_Å": ["Si 0.70 -0.75 0.52", "O -0.45 0.11 1.34", "O 1.53 -1.79 1.51", "O 1.60 0.12 -0.58", "O -0.20 -1.79 -0.47", "In -1.82 1.74 1.09", "In 0.84 1.73 -1.93", "In -1.55 -1.00 -2.03"]}, "Bader_charges_and_volumes_in_HSE06": "Si +3.28 e and 3.0 Å³; the perfect host's In +1.97 e and 12.1 Å³; the perfect host's O -1.32 e and 13.6 Å³", "elastic_dipole_eV": {"HSE06": [-2.9, -5.0, -1.8, 5.4, -1.2, 5.0], "DD-r²SCAN": [-3.8, -5.9, -2.7, 5.4, -0.9, 5.1], "r²SCAN": [-3.2, -5.0, -2.2, 4.9, -0.6, 4.6]}, "relaxation_volume_Å3": {"HSE06": -3.1, "DD-r²SCAN": -3.5, "r²SCAN": -3.3}, "relaxation_volume_with_the_Fermi_level_at_the_conduction_band_Å3": {"HSE06": 14.8, "DD-r²SCAN": 13.6, "r²SCAN": 12.9}, "slopes_of_the_formation_energy": {"meV_per_%_of_biaxial_strain": {"(0 0 1)": {"HSE06": 61, "DD-r²SCAN": 69, "r²SCAN": 60}, "(0 1 0)": {"HSE06": -1, "DD-r²SCAN": 5, "r²SCAN": 4}, "(1 0 0)": {"HSE06": 40, "DD-r²SCAN": 47, "r²SCAN": 41}}, "meV_per_%_of_strain_under_uniaxial_stress": {"[1 1 0]": {"HSE06": -45, "DD-r²SCAN": -43, "r²SCAN": -40}, "[1 -1 0]": {"HSE06": 87, "DD-r²SCAN": 91, "r²SCAN": 81}, "[1 0 -1]": {"HSE06": -17, "DD-r²SCAN": -10, "r²SCAN": -7}, "[1 0 1]": {"HSE06": 16, "DD-r²SCAN": 14, "r²SCAN": 9}, "[0 1 -1]": {"HSE06": 85, "DD-r²SCAN": 87, "r²SCAN": 78}, "[0 1 1]": {"HSE06": -58, "DD-r²SCAN": -54, "r²SCAN": -50}}}}], "agreement_of_the_methods": "Each of the defect's volumes and slopes has 3 methods. Of the 10 that aren't close to zero, they agree on every sign, and their range is a median 13% of the largest size.", "series_in_HSE06": {"hydrostatic_pressure": {"volume_change_%": [-1.5, 0.0, 1.5], "pressure_GPa": [2.66, 0.0, -2.47], "band_gap_eV": [2.734, 2.637, 2.543], "charge_+3": {"change_in_formation_energy_meV": [-56, 0, 33], "the_same_at_the_conduction_band_meV": [233, 0, -250], "mean_distance_from_Si_to_its_4_nearest_O_Å": [1.669, 1.669, 1.67], "mean_distance_from_an_empty_site_of_O_to_its_neighbours_Å": [2.303, 2.316, 2.329]}}, "biaxial_strain_on_(0 0 1)_unless_another_is_named": {"strain_%": [-2.0, -1.0, 0.0, 1.0, 2.0], "stress_GPa": [-5.54, -2.7, 0.0, 2.56, 4.99], "volume_change_per_unit_strain": 1.02, "band_gap_eV": [2.72, 2.685, 2.637, 2.558, 2.467], "rise_of_the_valence_top_beyond_its_mean_slope_meV": [38, 15, 0, 13, 33], "charge_+3": {"plane": ["(0 0 1)", "(0 0 1)", null, "(0 1 0)", "(0 1 0)"], "change_in_formation_energy_meV": [-80, -33, 0, 14, 18], "the_same_at_the_conduction_band_meV": [167, 110, 0, -224, -494], "mean_distance_from_Si_to_its_4_nearest_O_Å": [1.665, 1.667, 1.669, 1.668, 1.667], "mean_distance_from_an_empty_site_of_O_to_its_neighbours_Å": [2.307, 2.312, 2.316, 2.327, 2.339]}}, "uniaxial_stress_along_[1 1 0]_unless_another_is_named": {"strain_%": [-1.0, 0.0, 1.0], "stress_GPa": [-1.81, 0.0, 1.74], "volume_change_per_unit_strain": 0.35, "band_gap_eV": [2.654, 2.637, 2.612], "rise_of_the_valence_top_beyond_its_mean_slope_meV": [5, 0, 3], "charge_+3": {"direction": ["[1 -1 0]", null, "[0 1 1]"], "change_in_formation_energy_meV": [-76, 0, -61], "the_same_at_the_conduction_band_meV": [-27, 0, -137], "mean_distance_from_Si_to_its_4_nearest_O_Å": [1.666, 1.669, 1.667], "mean_distance_from_an_empty_site_of_O_to_its_neighbours_Å": [2.315, 2.316, 2.322]}}}, "run_times": ["HSE06 relaxation and search for lower states of the perfect supercell, in the DFT code (160 atoms): 33 s on one H200.", "HSE06 relaxation and search for lower states, in the DFT code (159 atoms): 30 s on one H200.", "HSE06 relaxations and searches for lower states under strain of the perfect supercell, in the DFT code (160 atoms): 53 s on one H100.", "HSE06 relaxations and searches for lower states under strain of the perfect supercell, in the DFT code, 4 runs (160 atoms): 56 to 116 s each on one H200.", "HSE06 relaxations and searches for lower states under strain, in the DFT code (159 atoms): 205 s on one H200.", "DD-r²SCAN relaxation and search for lower states of the perfect supercell, in the DFT code (160 atoms): 50 s on one H100.", "DD-r²SCAN relaxation and search for lower states, in the DFT code (159 atoms): 41 s on one H200.", "r²SCAN relaxation and search for lower states of the perfect supercell, in the DFT code (160 atoms): 91 s on 16 vCPUs (AMD EPYC).", "r²SCAN relaxation and search for lower states, in the DFT code (159 atoms): 91 s on 16 vCPUs (AMD EPYC)."]}